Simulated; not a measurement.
{"property": "local vibrational modes of a defect", "host": "zinc-blende InP", "formula": "InP", "defect": "an interstitial P", "symbol": "P_i", "charge": "-1", "space_group_of_the_host": "F-43m", "series": ["Local modes of an interstitial atom in zinc-blende InP", "Local modes of P_i in zinc-blende InP, by charge", "Local modes of P_i(-1) across hosts"], "method": "Every value is calculated by DFT, and not measured, in the plane-wave PAW program VASP 6.6.1, and is in the meta-GGA r²SCAN unless it's under another method's name. The cell has 64 sites, on the lattice of r²SCAN in our DFT code, with a shifted 2×2×2 k-mesh, a cutoff of 500 eV and the PAW files In_d and P_GW. Its charge has a uniform background, and its forces no correction for that. Each run began with a rough one in PBEsol, from neutral atoms, whose mismatch in charge can set off a BRMIX warning there. The form and spin that it starts from were the lowest at this charge in HSE06, in a search of many sites, shapes and spins in our DFT code, in which this charge is stable for some Fermi levels. That leaves out states whose carrier spreads into the host's bands. Such a search misses a lower form in about 4% of cases. r²SCAN relaxed that start, and moved the light atom (P#1) by ±0.02 Å along three axes. The other force constants began as the perfect supercell's in r²SCAN, with guessed springs for new bonds. Those that a local mode needs were then calculated, by further moves along it, until at least 95% of it lay along calculated moves. That analysis is by our own code. To compare methods, the GGAs PBEsol and RPBE were each set to relax the defect in that cell, and to move it there along the highest of those modes, up to three (only the highest of a degenerate set), allowing for a small change in their shape. All keep that one lattice. Each method's own would change its values. There is no dispersion term, spin–orbit coupling, temperature or zero-point expansion of the lattice.", "lab_check": "For modes of heavier atoms, r²SCAN passed a check against 45 measured lines in semiconductors, with none in an oxide. It found no mode for one. Its harmonic values of the rest were 2.0% off on average and 9% at worst, and its changes between defects in one host were 8% off, with the right sign in 269 of the 270 that were over 3%. HSE06 was about 2% off, and PBEsol and RPBE 3 to 4% too low. Over both H and heavier atoms, 45 isotope shifts were 4.6% off. Most of the measured lines were read in abstracts, reviews and tables, and no mode in a gap of the host's bands was among them.", "known_error": "No larger cell was tried in this host. In silicon, a cell of this size with this k-mesh mostly gave wavenumbers up to 3% lower than one of 216 sites, and another structure for H beside Pt or Ag. Harder PAW files at 950 eV changed 115 defects' modes by 0.5% on average and 7% at most. Moving every atom changed three defects' by at most 0.2%. A mode near a band's edge can count as local in one cell and not in another, and one can be missed if it's weakly localised, above all in a gap, or if it lies mostly on a displaced neighbour. Under 1,000 cm⁻¹ HSE06's values, which come from its forces, are now and then rough. ", "definitions": "A local mode here lies outside the perfect crystal's phonon bands (over 1% above their top, or in a gap and 2.5% clear of them), and has at least 30% of its kinetic energy on the light atoms and their neighbours. The defect's other atoms may have modes of their own, which are given apart, and only where they were calculated and lie over 2% above the bands. The point group is that of the atoms within about 3 Å of the defect, to 0.05 Å. Modes that it makes degenerate are given as one, at their mean, since the cell's shape and its k-points can split them, and can lower the point group too. Wavenumbers are harmonic unless they're called anharmonic, and are for each element's commonest isotope. Whether a mode shows in infrared absorption or Raman scattering isn't calculated. A light atom's force constants and own wavenumbers are with every other atom held, along its three principal axes, and aren't lines of a spectrum. Its quartiles are those of the wavenumbers among which its kinetic energy along that axis is shared once all atoms move. Inside the host's bands these are rough, since they rest mostly on the perfect crystal's force constants, and are no sharp lines. A small v is a vacancy.", "notes": ["In the search this charge was stable over less than 0.15 eV of Fermi levels in HSE06 and not stable in r²SCAN, so it may not occur in equilibrium.", "In a cell of 64 sites with one k-point its structure, its electrons or its highest mode changed, so the methods aren't compared there, and HSE06 wasn't run.", "Its values may then still depend on the cell's size and the k-points."], "structure_in_r²SCAN": {"shape": "One P lies between the sites, with 1 P at 2.17 Å and 2 In at 2.44 to 2.49 Å. One P lies between the sites, with 1 P at 2.17 Å and 2 In at 2.44 to 2.49 Å. A 4-fold site of P is empty, 1.22 Å from the P and 1.22 Å from the P. Those two atoms are 2.17 Å apart.", "point_group": "C2", "atoms_Å": {"P#1": "0.000 0.000 0.000", "P#2": "-1.188 -0.004 1.820", "In#3": "0.939 2.141 -0.714", "In#4": "-2.092 -1.005 -0.894", "In#5": "0.905 -1.005 2.717", "P#6": "-0.586 -2.576 -2.228", "In#7": "-2.127 2.133 2.543"}, "largest_force_left_eV/Å": 0.005}, "electrons_in_r²SCAN": {"net_spin_μB": 0, "least_gap_within_one_spin_at_the_k_point_eV": 1.06, "energies_of_other_net_spins_above_it_unrelaxed_eV": {"2 μB": 1.18}}, "top_of_the_host's_phonon_bands_in_r²SCAN": "341 cm⁻¹, from the force constants of a perfect cell of 216 sites. Those lack the long-range field of the longest longitudinal optical waves, which may lie higher, or in a gap. Without that field a gap among the optical bands can also close, and a mode in it then isn't listed.", "local_modes": [{"r²SCAN_wavenumber_cm⁻¹": 486, "degeneracy": 1, "lies": "42% above the host's phonon bands", "motion": "It mainly stretches P#2–P#1.", "shares_of_its_kinetic_energy": {"P#1": 0.49, "P#2": 0.48}, "moves_for_a_longest_of_1": {"P#1": "0.53 0.28 -0.80", "P#2": "-0.52 0.27 0.80", "In#3": "-0.02 -0.07 0.01", "In#7": "0.01 -0.07 -0.01"}, "changes_of_bonds_with_those_moves": {"P#1–P#2": 1.91, "P#1–In#3": -0.75, "P#1–In#4": 0.3}, "direction_of_P#1's_move": "20° from a ⟨110⟩ direction", "by_method_cm⁻¹": {"r²SCAN": 486, "PBEsol": 453, "RPBE": 459}, "methods'_range_as_%_of_their_mean": 7.0}, {"r²SCAN_wavenumber_cm⁻¹": 385, "degeneracy": 1, "lies": "13% above the host's phonon bands", "shares_of_its_kinetic_energy": {"P#1": 0.37, "P#2": 0.35, "P#6": 0.07, "In#3": 0.04, "In#7": 0.03, "In#4": 0.03, "In#5": 0.02}, "moves_for_a_longest_of_1": {"P#1": "-0.57 -0.82 -0.11", "P#2": "-0.55 0.79 -0.07", "In#3": "0.04 0.16 -0.02", "In#4": "0.13 0.01 0.03", "In#5": "0.12 -0.02 0.03", "P#6": "0.14 0.32 0.27", "In#7": "0.04 -0.14 -0.02"}, "changes_of_bonds_with_those_moves": {"P#1–In#3": 1.06, "P#1–In#4": -0.97}, "direction_of_P#1's_move": "12° from a ⟨110⟩ direction", "by_method_cm⁻¹": {"r²SCAN": 385, "PBEsol": 369, "RPBE": 375}, "methods'_range_as_%_of_their_mean": 4.1}, {"r²SCAN_wavenumber_cm⁻¹": 259, "degeneracy": 1, "lies": "in the gap between the host's phonon bands, from 179 to 295 cm⁻¹", "shares_of_its_kinetic_energy": {"P#2": 0.34, "P#1": 0.33, "In#4": 0.07, "In#5": 0.07, "In#3": 0.04, "In#7": 0.04}, "moves_for_a_longest_of_1": {"P#1": "0.63 -0.49 0.59", "P#2": "0.63 0.49 0.59", "In#3": "0.05 0.16 -0.06", "In#4": "-0.20 -0.09 -0.10", "In#5": "-0.19 0.09 -0.11", "P#6": "-0.09 0.09 0.03", "In#7": "0.03 -0.15 -0.07"}, "changes_of_bonds_with_those_moves": {"P#1–In#3": 0.54, "P#1–In#4": 0.78}, "direction_of_P#1's_move": "6° from a ⟨111⟩ direction", "by_method_cm⁻¹": {"r²SCAN": 259, "PBEsol": 256, "RPBE": 261}, "methods'_range_as_%_of_their_mean": 1.8}, {"r²SCAN_wavenumber_cm⁻¹": 234, "degeneracy": 1, "lies": "in the gap between the host's phonon bands, from 179 to 295 cm⁻¹", "shares_of_its_kinetic_energy": {"P#1": 0.31, "P#2": 0.3, "In#7": 0.08, "In#3": 0.07, "In#4": 0.07, "In#5": 0.07}, "moves_for_a_longest_of_1": {"P#1": "0.76 -0.61 0.23", "P#2": "-0.74 -0.60 -0.24", "In#3": "0.08 0.22 -0.10", "In#4": "-0.21 -0.07 -0.12", "In#5": "0.20 -0.05 0.12", "In#7": "-0.08 0.23 0.10"}, "changes_of_bonds_with_those_moves": {"P#1–P#2": 0.42, "P#1–In#3": 0.56, "P#1–In#4": 0.71}, "direction_of_P#1's_move": "14° from a ⟨110⟩ direction"}], "modes_above_the_bands_on_the_defect's_other_atoms": [{"r²SCAN_wavenumber_cm⁻¹": 363, "atom_with_the_largest_share": "P (31%), 4.8 Å from the nearest light atom, with In at 2.50 Å, In at 2.55 Å, In at 2.55 Å and In at 2.56 Å"}, {"r²SCAN_wavenumber_cm⁻¹": 358, "atom_with_the_largest_share": "P (23%), 3.5 Å from the nearest light atom, with In at 2.50 Å, In at 2.55 Å, In at 2.55 Å and In at 2.56 Å"}, {"r²SCAN_wavenumber_cm⁻¹": 351, "atom_with_the_largest_share": "P (18%), 7.3 Å from the nearest light atom, with In at 2.52 Å, In at 2.52 Å, In at 2.53 Å and In at 2.53 Å"}], "light_atoms_in_r²SCAN": [{"atom": "P#1", "neighbours_Å": {"P#2": 2.174, "In#3": 2.444, "In#4": 2.488}, "principal_axes": [{"axis": "-0.61 -0.57 0.55", "force_constant_eV/Å²": 16.5, "own_wavenumber_cm⁻¹": 381, "quartiles_cm⁻¹": [160, 380, 490]}, {"axis": "0.23 0.54 0.81", "force_constant_eV/Å²": 10.5, "own_wavenumber_cm⁻¹": 303, "quartiles_cm⁻¹": [150, 330, 360]}, {"axis": "0.76 -0.62 0.20", "force_constant_eV/Å²": 5.36, "own_wavenumber_cm⁻¹": 217, "quartiles_cm⁻¹": [150, 230, 260]}]}], "bonds_by_method_Å": {"P#1–P#2": {"r²SCAN": 2.174, "PBEsol": 2.202, "RPBE": 2.204}}, "host_crystal": {"primitive_cell_Å": ["2.9534 -2.9534 0.0000", "-2.9534 0.0000 -2.9533", "2.9534 2.9534 0.0000"], "supercell_matrices": {"64 sites": [[-2, -4, -2], [-2, 0, 2], [-2, 0, -2]]}}, "run_times": ["r²SCAN relaxation, force constants and local modes, in VASP, in the small cell, on a 2×2×2 k-mesh (65 atoms): 8,223 s on 32 vCPUs (AMD EPYC).", "r²SCAN relaxation and displacements, in VASP, in the small cell (65 atoms): 2,659 s on 16 vCPUs (AMD EPYC).", "PBEsol relaxation and displacements, in VASP, in the small cell, on a 2×2×2 k-mesh (65 atoms): 929 s on 32 vCPUs (AMD EPYC).", "RPBE relaxation and displacements, in VASP, in the small cell, on a 2×2×2 k-mesh (65 atoms): 1,059 s on 32 vCPUs (Intel Xeon).", "r²SCAN single point at another spin, in VASP, in the small cell, on a 2×2×2 k-mesh (65 atoms): 463 s on 32 vCPUs (AMD EPYC)."]}